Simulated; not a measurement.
{"series": "Thermal ALD from Ru(dmbd)(CO)3 and N2H4", "what_changes": "the film or its face", "about": "These values are gathered from the members' own records, and the series may have further members that aren't given here. A pair of members is compared in the methods that have both. The methods disagree on it if two put it in opposite orders, each by more than any stated margin, and it's otherwise too close to tell if one is within that margin. Signs are counted likewise. A percentage is null where the mean size is within the margin. Agreement between methods doesn't show that they're right.", "quantities": [{"quantity": "the lowest temperature at which the film grows, limited or not, in K", "methods_and_checks": ["Our own mean-field simulations of thermal ALD on one face of the film, every 25 °C from 50 to 650 °C, with rate constants from plane-wave DFT: rev-vdW-DF2's structures and vibrations, and each functional's single points. Doses are 10 Pa of the precursor for 2 s and 100 Pa of each co-reactant for 10 s. optB88-vdW is close kin to rev-vdW-DF2, and RPBE has no dispersion, which can give a molecule a false barrier to landing. The model has only the film's own surface and buries free carbon only where a quantity says so, so it can miss the decomposition that ends a real window. It assumes that by-products never return, so that an uphill cycle can run, that a dose of Si or B limits itself, and that just one layer of a compound film can react in a cycle, and mixes freely. It also assumes that H and a co-reactant's own species don't crowd the precursor's, though in DFT's layers they do. Many windows rest on that, so a note gives rev-vdW-DF2's value with shared crowding where it differs. Each cycle has its own list of steps, whose choice can change a carbon-bearing precursor's growth hundreds of times, and decide whether there is any. A full layer can jam, since a step's products need their whole size in it, which can give a false lack of growth. Growth can be very sensitive to those sizes: making one residue 7% smaller cut one cycle's a hundredfold, and giving fragments that differ only in H their own sizes, in place of one, moved some onsets by over 200 K, in several functionals alike. Growth counts as the film's where it's near its composition, the precursor doesn't go on depositing with its residues, and no one foreign solid stays favoured, with over one atom a nm² of its foreign elements on the face, through all the doses (in unlimited growth, the precursor's) of the last cycle, or of most of the last ones where they swing. One usually is after some dose, so a real film may be impure. Growth doesn't count as self-limited where a longer dose of the precursor, or of a co-reactant with Al or Zn, was found to raise the deposit steeply, to several layers. All four functionals put every checked deposition from a halide, a carbonyl or RuO4 too far uphill, by about half of its enthalpy's mean size, so a lack of growth, or etching, may be false even where they agree. This model missed our pass mark against published processes (70% of each outcome right, and temperatures within 50 K, better than guessing their median and 75% in order). So did an earlier version, whose cases guided its changes. It ran at its own doses, on flat faces, and is fitted to no case, but wasn't built blind to any. Growth counted, self-limited or not, at any temperature that the paper tried, unless one foreign solid stayed favoured. The figures are rev-vdW-DF2's. Its new cases are too few for a pass. Of 6 processes that grew the metal, it grew it in 3, but all of those are just old cases with one more dose. In 6 that grew an oxide or a nitride, it grew no metal, but nothing else either. For 7 precursors, its temperatures of decomposition were a mean 219 K from the published ones (42% of the absolute temperature; +162 K with its sign), or 120 K (23%; +40 K) if their carbon can become graphite, against 85 K for guessing their median. Many of the published ones are only upper bounds, and one is disputed. On the old cases, which are no test of the changes, it grew the metal in 19 of the 24 that did (RPBE in 4, and rev-vdW-DF2 in 2 if every adsorbate crowds every other), and wrongly in 3 of the 11 that didn't. It was off by 78 K (16%; +58 K) in 18 lowest reported temperatures of growth, against 47 K for guessing, and by 267 K (50%; +255 K) in 8 of decomposition, or 126 K (24%; +37 K) with graphite, against 86 K. Temperatures outside 50 to 650 °C count as those ends, and without graphite 9 of the 15 precursors didn't decompose below 650 °C. Most of the processes that grew the metal burn the ligands of Ru, Rh or Ir, and none confirms the model's growth from a chloride, or of a silicide or an aluminide. The model also missed our pass mark on published processes for Co, Cu, Ni, Pt, W and four nitrides, with no silicide or aluminide among them. They were listed beforehand, but the model was then changed after runs on closely related cycles, and a few weren't calculated. In rev-vdW-DF2 it grew the metal in 13 of 15 that did (7 if every adsorbate crowds every other, and 4 in RPBE), though two of those were only a Cu precursor's own decomposition. The count stayed at 13 until more of nitrogen's steps were added, which made it 14, but that came after these results had been seen, so the gain is no test. It grew the metal in just 2 of 12 more that had been set aside as poorer tests. It grew a conducting nitride in 2 of 10 that did, and only from 450 °C. Of 28 that gave an oxide, another nitride or nothing, it wrongly grew the conductor in 11 (4 with that crowding), and nothing in 14. With O₂ or O₃ as the only co-reactant, all 12 processes of Co, Cu, Ni and W really gave oxides, but it gave the metal in 7. It was off by a mean 122 K (23% of the absolute temperature; +89 K with its sign) in 11 lowest reported temperatures of growth, most of all on the nitrides, against 79 K for guessing their median. In 11 temperatures of decomposition, many only bounds and none on Cu or Ni, it was off by 264 K (51%; +264 K), or 135 K (26%; +84 K) with graphite, against 66 K. Those figures count as 650 °C the 2 that didn't grow below that, and the 7 that didn't decompose (1 with graphite)."], "members": [{"member": "Ru(0001)", "note": "With shared crowding, 673 K. The cycles already deposit from 573 K in rev-vdW-DF2 (solid C), 598 K in r²SCAN+rVV10 (solid C), 548 K in optB88-vdW (solid C) and 573 K in RPBE (solid C), and only the favouring of that solid keeps this from counting. How much of it would form wasn't calculated. At 375 °C rev-vdW-DF2 favours solid C after Ru(dmbd)(CO)3, by 1.12 eV an atom. The model keeps such atoms on top, for another dose to remove, so a real film may be less pure, or that solid. The precursor's carbon has no sink in the model's main runs, so any that stays shuts the face, and limits the growth by assumption. A lack of deposition by the precursor alone, or a window's upper end, is therefore no sign that it's stable. In the other limit, if its carbon can also become graphite with no barrier, which may be too easy, the precursor alone first goes on depositing at 275 °C in rev-vdW-DF2. Only bare C atoms and chains become graphite, so any other fragments can jam the face, and delay that by over 100 K. At 275 °C in RPBE the cycles don't settle, but swing, and their mean is given. Such swings need the model's uniform layer, and may not be real.", "rev-vdW-DF2": 598.0, "r²SCAN+rVV10": 648.0, "optB88-vdW": 573.0, "RPBE": 623.0}, {"member": "Ru(10-11)", "note": "With shared crowding, 723 K. The cycles already deposit from 598 K in rev-vdW-DF2 (solid C) and 623 K in r²SCAN+rVV10 (solid C), and only the favouring of that solid keeps this from counting. How much of it would form wasn't calculated. At 375 °C rev-vdW-DF2 favours solid C after Ru(dmbd)(CO)3, by 0.86 eV an atom. The model keeps such atoms on top, for another dose to remove, so a real film may be less pure, or that solid. As the precursor lands, a ligand already lets go of much of its hold on the metal, so its binding includes that, and its first barriers aren't those of the whole molecule. Whether a search finds such a form is partly chance, and can make similar precursors' binding differ by over 2 eV. The precursor's carbon has no sink in the model's main runs, so any that stays shuts the face, and limits the growth by assumption. A lack of deposition by the precursor alone, or a window's upper end, is therefore no sign that it's stable. In the other limit, if its carbon can also become graphite with no barrier, which may be too easy, the precursor alone first goes on depositing at 275 °C in rev-vdW-DF2. Only bare C atoms and chains become graphite, so any other fragments can jam the face, and delay that by over 100 K.", "rev-vdW-DF2": 623.0, "r²SCAN+rVV10": 648.0, "optB88-vdW": 623.0, "RPBE": 598.0}, {"member": "Ru(10-15)", "note": "With shared crowding, 773 K. The cycles already deposit from 673 K in rev-vdW-DF2 (solid C), 648 K in r²SCAN+rVV10 (solid C) and 323 K in optB88-vdW (solid C), and only the favouring of that solid keeps this from counting. How much of it would form wasn't calculated. In the model all sites are alike, and each fragment and top has the best place that was found, so on this face every site can act as the step's edge, and the terraces have no paths of their own. As the precursor lands, a ligand already lets go of much of its hold on the metal, so its binding includes that, and its first barriers aren't those of the whole molecule. Whether a search finds such a form is partly chance, and can make similar precursors' binding differ by over 2 eV. The precursor's carbon has no sink in the model's main runs, so any that stays shuts the face, and limits the growth by assumption. A lack of deposition by the precursor alone, or a window's upper end, is therefore no sign that it's stable. In the other limit, if its carbon can also become graphite with no barrier, which may be too easy, the precursor alone first goes on depositing at 200 °C in rev-vdW-DF2. Only bare C atoms and chains become graphite, so any other fragments can jam the face, and delay that by over 100 K. ", "rev-vdW-DF2": 698.0, "r²SCAN+rVV10": 723.0, "optB88-vdW": 698.0, "RPBE": 673.0}], "agreement": {"margin": 25.0, "all methods but RPBE": {"on_each_member's_sign": {"agree": 3, "disagree": 0}, "on_each_pair's_order": {"agree": 2, "disagree": 0, "too_close_to_tell": 1}}, "all methods": {"on_each_member's_sign": {"agree": 3, "disagree": 0}, "on_each_pair's_order": {"agree": 2, "disagree": 0, "too_close_to_tell": 1}}, "r²SCAN+rVV10 against rev-vdW-DF2": {"on_each_member's_sign": {"agree": 3, "disagree": 0}, "on_each_pair's_order": {"agree": 2, "disagree": 0, "too_close_to_tell": 1}, "mean_difference": 33.3, "mean_absolute_difference_as_percent_of_the_mean_size": 5.2, "mean_absolute_difference_in_changes_between_members_as_percent_of_their_mean_size": 25.0}, "optB88-vdW against rev-vdW-DF2": {"on_each_member's_sign": {"agree": 3, "disagree": 0}, "on_each_pair's_order": {"agree": 2, "disagree": 0, "too_close_to_tell": 1}, "mean_difference": -8.33, "mean_absolute_difference_as_percent_of_the_mean_size": 1.3, "mean_absolute_difference_in_changes_between_members_as_percent_of_their_mean_size": 25.0}, "RPBE against rev-vdW-DF2": {"on_each_member's_sign": {"agree": 3, "disagree": 0}, "on_each_pair's_order": {"agree": 2, "disagree": 0, "too_close_to_tell": 1}, "mean_difference": -8.33, "mean_absolute_difference_as_percent_of_the_mean_size": 3.9, "mean_absolute_difference_in_changes_between_members_as_percent_of_their_mean_size": 50.0}}}, {"quantity": "the lowest temperature at which one dose of the precursor by itself leaves a C atom a nm² in broken ligands, in K", "methods_and_checks": ["Our own mean-field simulations of thermal ALD on one face of the film, every 25 °C from 50 to 650 °C, with rate constants from plane-wave DFT: rev-vdW-DF2's structures and vibrations, and each functional's single points. Doses are 10 Pa of the precursor for 2 s and 100 Pa of each co-reactant for 10 s. optB88-vdW is close kin to rev-vdW-DF2, and RPBE has no dispersion, which can give a molecule a false barrier to landing. The model has only the film's own surface and buries free carbon only where a quantity says so, so it can miss the decomposition that ends a real window. It assumes that by-products never return, so that an uphill cycle can run, that a dose of Si or B limits itself, and that just one layer of a compound film can react in a cycle, and mixes freely. It also assumes that H and a co-reactant's own species don't crowd the precursor's, though in DFT's layers they do. Many windows rest on that, so a note gives rev-vdW-DF2's value with shared crowding where it differs. Each cycle has its own list of steps, whose choice can change a carbon-bearing precursor's growth hundreds of times, and decide whether there is any. A full layer can jam, since a step's products need their whole size in it, which can give a false lack of growth. Growth can be very sensitive to those sizes: making one residue 7% smaller cut one cycle's a hundredfold, and giving fragments that differ only in H their own sizes, in place of one, moved some onsets by over 200 K, in several functionals alike. Growth counts as the film's where it's near its composition, the precursor doesn't go on depositing with its residues, and no one foreign solid stays favoured, with over one atom a nm² of its foreign elements on the face, through all the doses (in unlimited growth, the precursor's) of the last cycle, or of most of the last ones where they swing. One usually is after some dose, so a real film may be impure. Growth doesn't count as self-limited where a longer dose of the precursor, or of a co-reactant with Al or Zn, was found to raise the deposit steeply, to several layers. All four functionals put every checked deposition from a halide, a carbonyl or RuO4 too far uphill, by about half of its enthalpy's mean size, so a lack of growth, or etching, may be false even where they agree. This model missed our pass mark against published processes (70% of each outcome right, and temperatures within 50 K, better than guessing their median and 75% in order). So did an earlier version, whose cases guided its changes. It ran at its own doses, on flat faces, and is fitted to no case, but wasn't built blind to any. Growth counted, self-limited or not, at any temperature that the paper tried, unless one foreign solid stayed favoured. The figures are rev-vdW-DF2's. Its new cases are too few for a pass. Of 6 processes that grew the metal, it grew it in 3, but all of those are just old cases with one more dose. In 6 that grew an oxide or a nitride, it grew no metal, but nothing else either. For 7 precursors, its temperatures of decomposition were a mean 219 K from the published ones (42% of the absolute temperature; +162 K with its sign), or 120 K (23%; +40 K) if their carbon can become graphite, against 85 K for guessing their median. Many of the published ones are only upper bounds, and one is disputed. On the old cases, which are no test of the changes, it grew the metal in 19 of the 24 that did (RPBE in 4, and rev-vdW-DF2 in 2 if every adsorbate crowds every other), and wrongly in 3 of the 11 that didn't. It was off by 78 K (16%; +58 K) in 18 lowest reported temperatures of growth, against 47 K for guessing, and by 267 K (50%; +255 K) in 8 of decomposition, or 126 K (24%; +37 K) with graphite, against 86 K. Temperatures outside 50 to 650 °C count as those ends, and without graphite 9 of the 15 precursors didn't decompose below 650 °C. Most of the processes that grew the metal burn the ligands of Ru, Rh or Ir, and none confirms the model's growth from a chloride, or of a silicide or an aluminide. The model also missed our pass mark on published processes for Co, Cu, Ni, Pt, W and four nitrides, with no silicide or aluminide among them. They were listed beforehand, but the model was then changed after runs on closely related cycles, and a few weren't calculated. In rev-vdW-DF2 it grew the metal in 13 of 15 that did (7 if every adsorbate crowds every other, and 4 in RPBE), though two of those were only a Cu precursor's own decomposition. The count stayed at 13 until more of nitrogen's steps were added, which made it 14, but that came after these results had been seen, so the gain is no test. It grew the metal in just 2 of 12 more that had been set aside as poorer tests. It grew a conducting nitride in 2 of 10 that did, and only from 450 °C. Of 28 that gave an oxide, another nitride or nothing, it wrongly grew the conductor in 11 (4 with that crowding), and nothing in 14. With O₂ or O₃ as the only co-reactant, all 12 processes of Co, Cu, Ni and W really gave oxides, but it gave the metal in 7. It was off by a mean 122 K (23% of the absolute temperature; +89 K with its sign) in 11 lowest reported temperatures of growth, most of all on the nitrides, against 79 K for guessing their median. In 11 temperatures of decomposition, many only bounds and none on Cu or Ni, it was off by 264 K (51%; +264 K), or 135 K (26%; +84 K) with graphite, against 66 K. Those figures count as 650 °C the 2 that didn't grow below that, and the 7 that didn't decompose (1 with graphite)."], "members": [{"member": "Ru(0001)", "note": "Perhaps lower in rev-vdW-DF2, r²SCAN+rVV10, optB88-vdW and RPBE. The precursor's carbon has no sink in the model's main runs, so any that stays shuts the face, and limits the growth by assumption. A lack of deposition by the precursor alone, or a window's upper end, is therefore no sign that it's stable. In the other limit, if its carbon can also become graphite with no barrier, which may be too easy, the precursor alone first goes on depositing at 275 °C in rev-vdW-DF2. Only bare C atoms and chains become graphite, so any other fragments can jam the face, and delay that by over 100 K.", "rev-vdW-DF2": 323.0, "r²SCAN+rVV10": 323.0, "optB88-vdW": 323.0, "RPBE": 323.0}, {"member": "Ru(10-11)", "note": "Perhaps lower in rev-vdW-DF2, r²SCAN+rVV10, optB88-vdW and RPBE. As the precursor lands, a ligand already lets go of much of its hold on the metal, so its binding includes that, and its first barriers aren't those of the whole molecule. Whether a search finds such a form is partly chance, and can make similar precursors' binding differ by over 2 eV. The precursor's carbon has no sink in the model's main runs, so any that stays shuts the face, and limits the growth by assumption. A lack of deposition by the precursor alone, or a window's upper end, is therefore no sign that it's stable. In the other limit, if its carbon can also become graphite with no barrier, which may be too easy, the precursor alone first goes on depositing at 275 °C in rev-vdW-DF2. Only bare C atoms and chains become graphite, so any other fragments can jam the face, and delay that by over 100 K.", "rev-vdW-DF2": 323.0, "r²SCAN+rVV10": 323.0, "optB88-vdW": 323.0, "RPBE": 323.0}, {"member": "Ru(10-15)", "note": "Perhaps lower in rev-vdW-DF2, r²SCAN+rVV10, optB88-vdW and RPBE. In the model all sites are alike, and each fragment and top has the best place that was found, so on this face every site can act as the step's edge, and the terraces have no paths of their own. As the precursor lands, a ligand already lets go of much of its hold on the metal, so its binding includes that, and its first barriers aren't those of the whole molecule. Whether a search finds such a form is partly chance, and can make similar precursors' binding differ by over 2 eV. The precursor's carbon has no sink in the model's main runs, so any that stays shuts the face, and limits the growth by assumption. A lack of deposition by the precursor alone, or a window's upper end, is therefore no sign that it's stable. In the other limit, if its carbon can also become graphite with no barrier, which may be too easy, the precursor alone first goes on depositing at 200 °C in rev-vdW-DF2. Only bare C atoms and chains become graphite, so any other fragments can jam the face, and delay that by over 100 K.", "rev-vdW-DF2": 323.0, "r²SCAN+rVV10": 323.0, "optB88-vdW": 323.0, "RPBE": 323.0}], "agreement": {"margin": 25.0, "all methods but RPBE": {"on_each_member's_sign": {"agree": 3, "disagree": 0}, "on_each_pair's_order": {"agree": 0, "disagree": 0, "too_close_to_tell": 3}}, "all methods": {"on_each_member's_sign": {"agree": 3, "disagree": 0}, "on_each_pair's_order": {"agree": 0, "disagree": 0, "too_close_to_tell": 3}}, "r²SCAN+rVV10 against rev-vdW-DF2": {"on_each_member's_sign": {"agree": 3, "disagree": 0}, "on_each_pair's_order": {"agree": 0, "disagree": 0, "too_close_to_tell": 3}, "mean_difference": 0.0, "mean_absolute_difference_as_percent_of_the_mean_size": 0.0, "mean_absolute_difference_in_changes_between_members_as_percent_of_their_mean_size": null}, "optB88-vdW against rev-vdW-DF2": {"on_each_member's_sign": {"agree": 3, "disagree": 0}, "on_each_pair's_order": {"agree": 0, "disagree": 0, "too_close_to_tell": 3}, "mean_difference": 0.0, "mean_absolute_difference_as_percent_of_the_mean_size": 0.0, "mean_absolute_difference_in_changes_between_members_as_percent_of_their_mean_size": null}, "RPBE against rev-vdW-DF2": {"on_each_member's_sign": {"agree": 3, "disagree": 0}, "on_each_pair's_order": {"agree": 0, "disagree": 0, "too_close_to_tell": 3}, "mean_difference": 0.0, "mean_absolute_difference_as_percent_of_the_mean_size": 0.0, "mean_absolute_difference_in_changes_between_members_as_percent_of_their_mean_size": null}}}, {"quantity": "the lowest temperature at which the precursor by itself goes on depositing if its carbon can also become graphite with no barrier, in K", "methods_and_checks": ["Our own mean-field simulations of thermal ALD on one face of the film, every 25 °C from 50 to 650 °C, with rate constants from plane-wave DFT: rev-vdW-DF2's structures and vibrations, and each functional's single points. Doses are 10 Pa of the precursor for 2 s and 100 Pa of each co-reactant for 10 s. optB88-vdW is close kin to rev-vdW-DF2, and RPBE has no dispersion, which can give a molecule a false barrier to landing. The model has only the film's own surface and buries free carbon only where a quantity says so, so it can miss the decomposition that ends a real window. It assumes that by-products never return, so that an uphill cycle can run, that a dose of Si or B limits itself, and that just one layer of a compound film can react in a cycle, and mixes freely. It also assumes that H and a co-reactant's own species don't crowd the precursor's, though in DFT's layers they do. Many windows rest on that, so a note gives rev-vdW-DF2's value with shared crowding where it differs. Each cycle has its own list of steps, whose choice can change a carbon-bearing precursor's growth hundreds of times, and decide whether there is any. A full layer can jam, since a step's products need their whole size in it, which can give a false lack of growth. Growth can be very sensitive to those sizes: making one residue 7% smaller cut one cycle's a hundredfold, and giving fragments that differ only in H their own sizes, in place of one, moved some onsets by over 200 K, in several functionals alike. Growth counts as the film's where it's near its composition, the precursor doesn't go on depositing with its residues, and no one foreign solid stays favoured, with over one atom a nm² of its foreign elements on the face, through all the doses (in unlimited growth, the precursor's) of the last cycle, or of most of the last ones where they swing. One usually is after some dose, so a real film may be impure. Growth doesn't count as self-limited where a longer dose of the precursor, or of a co-reactant with Al or Zn, was found to raise the deposit steeply, to several layers. All four functionals put every checked deposition from a halide, a carbonyl or RuO4 too far uphill, by about half of its enthalpy's mean size, so a lack of growth, or etching, may be false even where they agree. This model missed our pass mark against published processes (70% of each outcome right, and temperatures within 50 K, better than guessing their median and 75% in order). So did an earlier version, whose cases guided its changes. It ran at its own doses, on flat faces, and is fitted to no case, but wasn't built blind to any. Growth counted, self-limited or not, at any temperature that the paper tried, unless one foreign solid stayed favoured. The figures are rev-vdW-DF2's. Its new cases are too few for a pass. Of 6 processes that grew the metal, it grew it in 3, but all of those are just old cases with one more dose. In 6 that grew an oxide or a nitride, it grew no metal, but nothing else either. For 7 precursors, its temperatures of decomposition were a mean 219 K from the published ones (42% of the absolute temperature; +162 K with its sign), or 120 K (23%; +40 K) if their carbon can become graphite, against 85 K for guessing their median. Many of the published ones are only upper bounds, and one is disputed. On the old cases, which are no test of the changes, it grew the metal in 19 of the 24 that did (RPBE in 4, and rev-vdW-DF2 in 2 if every adsorbate crowds every other), and wrongly in 3 of the 11 that didn't. It was off by 78 K (16%; +58 K) in 18 lowest reported temperatures of growth, against 47 K for guessing, and by 267 K (50%; +255 K) in 8 of decomposition, or 126 K (24%; +37 K) with graphite, against 86 K. Temperatures outside 50 to 650 °C count as those ends, and without graphite 9 of the 15 precursors didn't decompose below 650 °C. Most of the processes that grew the metal burn the ligands of Ru, Rh or Ir, and none confirms the model's growth from a chloride, or of a silicide or an aluminide. The model also missed our pass mark on published processes for Co, Cu, Ni, Pt, W and four nitrides, with no silicide or aluminide among them. They were listed beforehand, but the model was then changed after runs on closely related cycles, and a few weren't calculated. In rev-vdW-DF2 it grew the metal in 13 of 15 that did (7 if every adsorbate crowds every other, and 4 in RPBE), though two of those were only a Cu precursor's own decomposition. The count stayed at 13 until more of nitrogen's steps were added, which made it 14, but that came after these results had been seen, so the gain is no test. It grew the metal in just 2 of 12 more that had been set aside as poorer tests. It grew a conducting nitride in 2 of 10 that did, and only from 450 °C. Of 28 that gave an oxide, another nitride or nothing, it wrongly grew the conductor in 11 (4 with that crowding), and nothing in 14. With O₂ or O₃ as the only co-reactant, all 12 processes of Co, Cu, Ni and W really gave oxides, but it gave the metal in 7. It was off by a mean 122 K (23% of the absolute temperature; +89 K with its sign) in 11 lowest reported temperatures of growth, most of all on the nitrides, against 79 K for guessing their median. In 11 temperatures of decomposition, many only bounds and none on Cu or Ni, it was off by 264 K (51%; +264 K), or 135 K (26%; +84 K) with graphite, against 66 K. Those figures count as 650 °C the 2 that didn't grow below that, and the 7 that didn't decompose (1 with graphite)."], "members": [{"member": "Ru(0001)", "note": "With shared crowding, 573 K. The precursor's carbon has no sink in the model's main runs, so any that stays shuts the face, and limits the growth by assumption. A lack of deposition by the precursor alone, or a window's upper end, is therefore no sign that it's stable. In the other limit, if its carbon can also become graphite with no barrier, which may be too easy, the precursor alone first goes on depositing at 275 °C in rev-vdW-DF2. Only bare C atoms and chains become graphite, so any other fragments can jam the face, and delay that by over 100 K.", "rev-vdW-DF2": 548.0, "r²SCAN+rVV10": 548.0, "optB88-vdW": 548.0, "RPBE": 473.0}, {"member": "Ru(10-11)", "note": "As the precursor lands, a ligand already lets go of much of its hold on the metal, so its binding includes that, and its first barriers aren't those of the whole molecule. Whether a search finds such a form is partly chance, and can make similar precursors' binding differ by over 2 eV. The precursor's carbon has no sink in the model's main runs, so any that stays shuts the face, and limits the growth by assumption. A lack of deposition by the precursor alone, or a window's upper end, is therefore no sign that it's stable. In the other limit, if its carbon can also become graphite with no barrier, which may be too easy, the precursor alone first goes on depositing at 275 °C in rev-vdW-DF2. Only bare C atoms and chains become graphite, so any other fragments can jam the face, and delay that by over 100 K.", "rev-vdW-DF2": 548.0, "r²SCAN+rVV10": 548.0, "optB88-vdW": 573.0, "RPBE": 473.0}, {"member": "Ru(10-15)", "note": "With shared crowding, 448 K. In the model all sites are alike, and each fragment and top has the best place that was found, so on this face every site can act as the step's edge, and the terraces have no paths of their own. As the precursor lands, a ligand already lets go of much of its hold on the metal, so its binding includes that, and its first barriers aren't those of the whole molecule. Whether a search finds such a form is partly chance, and can make similar precursors' binding differ by over 2 eV. The precursor's carbon has no sink in the model's main runs, so any that stays shuts the face, and limits the growth by assumption. A lack of deposition by the precursor alone, or a window's upper end, is therefore no sign that it's stable. In the other limit, if its carbon can also become graphite with no barrier, which may be too easy, the precursor alone first goes on depositing at 200 °C in rev-vdW-DF2. Only bare C atoms and chains become graphite, so any other fragments can jam the face, and delay that by over 100 K.", "rev-vdW-DF2": 473.0, "r²SCAN+rVV10": 498.0, "optB88-vdW": 473.0, "RPBE": 473.0}], "agreement": {"margin": 25.0, "all methods but RPBE": {"on_each_member's_sign": {"agree": 3, "disagree": 0}, "on_each_pair's_order": {"agree": 2, "disagree": 0, "too_close_to_tell": 1}}, "all methods": {"on_each_member's_sign": {"agree": 3, "disagree": 0}, "on_each_pair's_order": {"agree": 0, "disagree": 0, "too_close_to_tell": 3}}, "r²SCAN+rVV10 against rev-vdW-DF2": {"on_each_member's_sign": {"agree": 3, "disagree": 0}, "on_each_pair's_order": {"agree": 2, "disagree": 0, "too_close_to_tell": 1}, "mean_difference": 8.33, "mean_absolute_difference_as_percent_of_the_mean_size": 1.6, "mean_absolute_difference_in_changes_between_members_as_percent_of_their_mean_size": 33.3}, "optB88-vdW against rev-vdW-DF2": {"on_each_member's_sign": {"agree": 3, "disagree": 0}, "on_each_pair's_order": {"agree": 2, "disagree": 0, "too_close_to_tell": 1}, "mean_difference": 8.33, "mean_absolute_difference_as_percent_of_the_mean_size": 1.6, "mean_absolute_difference_in_changes_between_members_as_percent_of_their_mean_size": 33.3}, "RPBE against rev-vdW-DF2": {"on_each_member's_sign": {"agree": 3, "disagree": 0}, "on_each_pair's_order": {"agree": 0, "disagree": 0, "too_close_to_tell": 3}, "mean_difference": -50.0, "mean_absolute_difference_as_percent_of_the_mean_size": 9.6, "mean_absolute_difference_in_changes_between_members_as_percent_of_their_mean_size": 100.0}}}, {"quantity": "the width of the film's window of self-limited growth up to 400 °C, in K (25 for each temperature in it)", "methods_and_checks": ["Our own mean-field simulations of thermal ALD on one face of the film, every 25 °C from 50 to 650 °C, with rate constants from plane-wave DFT: rev-vdW-DF2's structures and vibrations, and each functional's single points. Doses are 10 Pa of the precursor for 2 s and 100 Pa of each co-reactant for 10 s. optB88-vdW is close kin to rev-vdW-DF2, and RPBE has no dispersion, which can give a molecule a false barrier to landing. The model has only the film's own surface and buries free carbon only where a quantity says so, so it can miss the decomposition that ends a real window. It assumes that by-products never return, so that an uphill cycle can run, that a dose of Si or B limits itself, and that just one layer of a compound film can react in a cycle, and mixes freely. It also assumes that H and a co-reactant's own species don't crowd the precursor's, though in DFT's layers they do. Many windows rest on that, so a note gives rev-vdW-DF2's value with shared crowding where it differs. Each cycle has its own list of steps, whose choice can change a carbon-bearing precursor's growth hundreds of times, and decide whether there is any. A full layer can jam, since a step's products need their whole size in it, which can give a false lack of growth. Growth can be very sensitive to those sizes: making one residue 7% smaller cut one cycle's a hundredfold, and giving fragments that differ only in H their own sizes, in place of one, moved some onsets by over 200 K, in several functionals alike. Growth counts as the film's where it's near its composition, the precursor doesn't go on depositing with its residues, and no one foreign solid stays favoured, with over one atom a nm² of its foreign elements on the face, through all the doses (in unlimited growth, the precursor's) of the last cycle, or of most of the last ones where they swing. One usually is after some dose, so a real film may be impure. Growth doesn't count as self-limited where a longer dose of the precursor, or of a co-reactant with Al or Zn, was found to raise the deposit steeply, to several layers. All four functionals put every checked deposition from a halide, a carbonyl or RuO4 too far uphill, by about half of its enthalpy's mean size, so a lack of growth, or etching, may be false even where they agree. This model missed our pass mark against published processes (70% of each outcome right, and temperatures within 50 K, better than guessing their median and 75% in order). So did an earlier version, whose cases guided its changes. It ran at its own doses, on flat faces, and is fitted to no case, but wasn't built blind to any. Growth counted, self-limited or not, at any temperature that the paper tried, unless one foreign solid stayed favoured. The figures are rev-vdW-DF2's. Its new cases are too few for a pass. Of 6 processes that grew the metal, it grew it in 3, but all of those are just old cases with one more dose. In 6 that grew an oxide or a nitride, it grew no metal, but nothing else either. For 7 precursors, its temperatures of decomposition were a mean 219 K from the published ones (42% of the absolute temperature; +162 K with its sign), or 120 K (23%; +40 K) if their carbon can become graphite, against 85 K for guessing their median. Many of the published ones are only upper bounds, and one is disputed. On the old cases, which are no test of the changes, it grew the metal in 19 of the 24 that did (RPBE in 4, and rev-vdW-DF2 in 2 if every adsorbate crowds every other), and wrongly in 3 of the 11 that didn't. It was off by 78 K (16%; +58 K) in 18 lowest reported temperatures of growth, against 47 K for guessing, and by 267 K (50%; +255 K) in 8 of decomposition, or 126 K (24%; +37 K) with graphite, against 86 K. Temperatures outside 50 to 650 °C count as those ends, and without graphite 9 of the 15 precursors didn't decompose below 650 °C. Most of the processes that grew the metal burn the ligands of Ru, Rh or Ir, and none confirms the model's growth from a chloride, or of a silicide or an aluminide. The model also missed our pass mark on published processes for Co, Cu, Ni, Pt, W and four nitrides, with no silicide or aluminide among them. They were listed beforehand, but the model was then changed after runs on closely related cycles, and a few weren't calculated. In rev-vdW-DF2 it grew the metal in 13 of 15 that did (7 if every adsorbate crowds every other, and 4 in RPBE), though two of those were only a Cu precursor's own decomposition. The count stayed at 13 until more of nitrogen's steps were added, which made it 14, but that came after these results had been seen, so the gain is no test. It grew the metal in just 2 of 12 more that had been set aside as poorer tests. It grew a conducting nitride in 2 of 10 that did, and only from 450 °C. Of 28 that gave an oxide, another nitride or nothing, it wrongly grew the conductor in 11 (4 with that crowding), and nothing in 14. With O₂ or O₃ as the only co-reactant, all 12 processes of Co, Cu, Ni and W really gave oxides, but it gave the metal in 7. It was off by a mean 122 K (23% of the absolute temperature; +89 K with its sign) in 11 lowest reported temperatures of growth, most of all on the nitrides, against 79 K for guessing their median. In 11 temperatures of decomposition, many only bounds and none on Cu or Ni, it was off by 264 K (51%; +264 K), or 135 K (26%; +84 K) with graphite, against 66 K. Those figures count as 650 °C the 2 that didn't grow below that, and the 7 that didn't decompose (1 with graphite)."], "members": [{"member": "Ru(0001)", "note": "With shared crowding, 25 K. The precursor's own deposition leaves 0 K of rev-vdW-DF2's window if its carbon can also become graphite with no barrier. At 375 °C rev-vdW-DF2 favours solid C after Ru(dmbd)(CO)3, by 1.12 eV an atom. The model keeps such atoms on top, for another dose to remove, so a real film may be less pure, or that solid. The precursor's carbon has no sink in the model's main runs, so any that stays shuts the face, and limits the growth by assumption. A lack of deposition by the precursor alone, or a window's upper end, is therefore no sign that it's stable. In the other limit, if its carbon can also become graphite with no barrier, which may be too easy, the precursor alone first goes on depositing at 275 °C in rev-vdW-DF2. Only bare C atoms and chains become graphite, so any other fragments can jam the face, and delay that by over 100 K. At 275 °C in RPBE the cycles don't settle, but swing, and their mean is given. Such swings need the model's uniform layer, and may not be real.", "rev-vdW-DF2": 100.0, "r²SCAN+rVV10": 50.0, "optB88-vdW": 125.0, "RPBE": 75.0}, {"member": "Ru(10-11)", "note": "With shared crowding, 0 K. The precursor's own deposition leaves 0 K of rev-vdW-DF2's window if its carbon can also become graphite with no barrier. At 375 °C rev-vdW-DF2 favours solid C after Ru(dmbd)(CO)3, by 0.86 eV an atom. The model keeps such atoms on top, for another dose to remove, so a real film may be less pure, or that solid. As the precursor lands, a ligand already lets go of much of its hold on the metal, so its binding includes that, and its first barriers aren't those of the whole molecule. Whether a search finds such a form is partly chance, and can make similar precursors' binding differ by over 2 eV. The precursor's carbon has no sink in the model's main runs, so any that stays shuts the face, and limits the growth by assumption. A lack of deposition by the precursor alone, or a window's upper end, is therefore no sign that it's stable. In the other limit, if its carbon can also become graphite with no barrier, which may be too easy, the precursor alone first goes on depositing at 275 °C in rev-vdW-DF2. Only bare C atoms and chains become graphite, so any other fragments can jam the face, and delay that by over 100 K.", "rev-vdW-DF2": 75.0, "r²SCAN+rVV10": 50.0, "optB88-vdW": 75.0, "RPBE": 100.0}, {"member": "Ru(10-15)", "note": "In the model all sites are alike, and each fragment and top has the best place that was found, so on this face every site can act as the step's edge, and the terraces have no paths of their own. As the precursor lands, a ligand already lets go of much of its hold on the metal, so its binding includes that, and its first barriers aren't those of the whole molecule. Whether a search finds such a form is partly chance, and can make similar precursors' binding differ by over 2 eV. The precursor's carbon has no sink in the model's main runs, so any that stays shuts the face, and limits the growth by assumption. A lack of deposition by the precursor alone, or a window's upper end, is therefore no sign that it's stable. In the other limit, if its carbon can also become graphite with no barrier, which may be too easy, the precursor alone first goes on depositing at 200 °C in rev-vdW-DF2. Only bare C atoms and chains become graphite, so any other fragments can jam the face, and delay that by over 100 K. ", "rev-vdW-DF2": 0.0, "r²SCAN+rVV10": 0.0, "optB88-vdW": 0.0, "RPBE": 25.0}], "agreement": {"margin": 25.0, "all methods but RPBE": {"on_each_member's_sign": {"agree": 2, "disagree": 0, "too_close_to_tell": 1}, "on_each_pair's_order": {"agree": 2, "disagree": 0, "too_close_to_tell": 1}}, "all methods": {"on_each_member's_sign": {"agree": 2, "disagree": 0, "too_close_to_tell": 1}, "on_each_pair's_order": {"agree": 2, "disagree": 0, "too_close_to_tell": 1}}, "r²SCAN+rVV10 against rev-vdW-DF2": {"on_each_member's_sign": {"agree": 2, "disagree": 0, "too_close_to_tell": 1}, "on_each_pair's_order": {"agree": 2, "disagree": 0, "too_close_to_tell": 1}, "mean_difference": -25.0, "mean_absolute_difference_as_percent_of_the_mean_size": 42.9, "mean_absolute_difference_in_changes_between_members_as_percent_of_their_mean_size": 50.0}, "optB88-vdW against rev-vdW-DF2": {"on_each_member's_sign": {"agree": 2, "disagree": 0, "too_close_to_tell": 1}, "on_each_pair's_order": {"agree": 2, "disagree": 0, "too_close_to_tell": 1}, "mean_difference": 8.33, "mean_absolute_difference_as_percent_of_the_mean_size": 14.3, "mean_absolute_difference_in_changes_between_members_as_percent_of_their_mean_size": 25.0}, "RPBE against rev-vdW-DF2": {"on_each_member's_sign": {"agree": 2, "disagree": 0, "too_close_to_tell": 1}, "on_each_pair's_order": {"agree": 2, "disagree": 0, "too_close_to_tell": 1}, "mean_difference": 8.33, "mean_absolute_difference_as_percent_of_the_mean_size": 42.9, "mean_absolute_difference_in_changes_between_members_as_percent_of_their_mean_size": 50.0}}}]}